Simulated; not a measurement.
{"property": "how strain changes a point defect's energies", "host": "rutile GeO2", "formula": "GeO2", "defect": "Sb on a site of Ge", "symbol": "Sb_Ge", "method": "Plane-wave PAW DFT, in a supercell of 144 sites with one k-point away from Γ, Gaussian smearing of 0.01 eV and no symmetry, at 0 K and without vibrations, dispersion or spin–orbit coupling. Each charge starts from its own lowest site, structure and spin, which a search of many sites, rebonded shapes and random moves had found in r²SCAN and HSE06, without strain and with an older build. HSE06 relaxed the atoms to 0.005 eV/Å without strain, and to 0.01 at each strain of the series. DD-r²SCAN and r²SCAN each moved the atoms again, without strain. Each method has its own lattice and elastic constants, and its cutoff's middle is 510 eV in HSE06, 570 eV in DD-r²SCAN and 570 eV in r²SCAN. DD-r²SCAN is a dielectric-dependent global hybrid on r²SCAN, whose 24.9% of exact exchange is the inverse of r²SCAN's optical permittivity. G₀W₀ gives only the slope of the host's gap, on r²SCAN's orbitals and lattice and among 4×4×4 k-points, and warned that its gap or screening isn't converged. Each relaxed cell was searched for lower electronic states. A strained one starts from the unstrained structure and magnetic order, so another form may come lower under strain. Dipoles come from the stress less the perfect supercell's, averaged over the defect's own symmetry. Charged formation energies have Kumagai and Oba's correction, with r²SCAN's static permittivity and its slope in the strain. Their dipoles take the band edge's own slope, in place of the program's estimated offset.", "known_error": "Against measurements, and as a share of their mean size, HSE06 missed the volumes of 12 dopants in Si, Ge, GaAs and diamond by 20% on average, the pressure shifts of 16 levels in Si, Ge, GaAs and InP by 19%, and the traceless dipoles of 6 defects in Si and diamond by 26%, with every clear sign right. Most of those levels' shifts are largely the band's own. No other host was checked, and so no oxide or nitride.", "definitions": "Strain and stress are positive in tension. The conventional cell's a lies along x and its b in the plane of x and y, and tensors are listed as xx, yy, zz, yz, xz and xy. The elastic dipole is minus the formation energy's slope in the strain, with the atoms' chemical potentials fixed. The relaxation volume is that energy's slope in the pressure, where 1 Å³ is 6.24 meV/GPa. It's the crystal's change of volume at a fixed number of sites. An atom's listed neighbours are only its nearest, and may leave out bonds that are over about a tenth longer. A charged defect's values depend on where its electrons go, and have the Fermi level tied to the valence band's top unless they name the conduction band. Where a strain splits either edge, dipoles and slopes take its mean, while the series takes the highest valence state and the lowest conduction one. Under biaxial strain the crystal is a film on the named plane with a free face, and under uniaxial stress a bar along the named direction with free sides, both by linear elasticity. The values hold only for the printed form and its copies under the host's symmetry. Any form on an unlike site or along an unlike bond wasn't strained, though it can lie close in energy and have slopes of the other sign.", "notes": [], "host_crystal": {"space_group": "P4_2/mnm", "a_b_c_Å": {"HSE06": [4.408, 4.408, 2.861], "DD-r²SCAN": [4.369, 4.369, 2.844], "r²SCAN": [4.412, 4.412, 2.87]}, "volume_per_atom_Å3": {"HSE06": 9.27, "DD-r²SCAN": 9.05, "r²SCAN": 9.31}, "bulk_modulus_GPa": {"HSE06": 244, "DD-r²SCAN": 274, "r²SCAN": 241}, "elastic_constants_in_HSE06_GPa": {"C11": 330, "C12": 179, "C13": 183, "C33": 603, "C44": 158, "C66": 261}, "band_gap_eV": {"HSE06": 3.85, "DD-r²SCAN": 5.43, "r²SCAN": 2.5}, "gap_under_pressure_meV_per_GPa": {"HSE06": 52.8, "DD-r²SCAN": 52.1, "r²SCAN": 51.4, "G₀W₀": 64.3}, "dipole_to_add_per_unit_charge_for_the_conduction_band_in_HSE06_eV": [11.6, 11.6, 20.1, 0.0, 0.0, 0.0]}, "states": [{"charge": 1, "net_spin_μB": 0, "structure_in_HSE06": {"point_group_within_0.1_Å": "mmm", "in_words": "One Sb has 6 O at 1.94 to 1.96 Å, and lies on a site of Ge, which in the perfect crystal has 6 neighbours at a mean 1.89 Å.", "nearest_atoms_Å": ["Sb 0.00 0.00 0.00", "O -0.87 0.87 1.50", "O -0.87 0.87 -1.50", "O 0.87 -0.87 -1.50", "O -1.38 -1.38 0.00", "O 0.87 -0.87 1.50", "O 1.38 1.38 0.00"]}, "Bader_charges_and_volumes_in_HSE06": "Sb +3.19 e and 8.3 Å³; the perfect host's Ge +2.64 e and 5.9 Å³; the perfect host's O -1.32 e and 11.0 Å³", "elastic_dipole_eV": {"HSE06": [9.3, 9.3, 14.0, 0.0, 0.0, -1.0], "DD-r²SCAN": [10.0, 10.0, 15.0, 0.0, 0.0, -0.8], "r²SCAN": [9.3, 9.3, 14.0, 0.0, 0.0, -0.8]}, "relaxation_volume_Å3": {"HSE06": 6.5, "DD-r²SCAN": 6.3, "r²SCAN": 6.7}, "relaxation_volume_with_the_Fermi_level_at_the_conduction_band_Å3": {"HSE06": 15.0, "DD-r²SCAN": 14.7, "r²SCAN": 14.9}, "slopes_of_the_formation_energy": {"meV_per_%_of_biaxial_strain": {"(0 0 1)": {"HSE06": -100, "DD-r²SCAN": -107, "r²SCAN": -101}}, "meV_per_%_of_strain_under_uniaxial_stress": {"[1 0 0]": {"HSE06": -28, "DD-r²SCAN": -28, "r²SCAN": -27}}}}], "agreement_of_the_methods": "Each of the defect's volumes and slopes has 3 methods. Of the 4 that aren't close to zero, they agree on every sign, and their range is a median 5% of the largest size.", "series_in_HSE06": {"hydrostatic_pressure": {"volume_change_%": [-1.5, 0.0, 1.5], "pressure_GPa": [3.84, 0.0, -3.49], "band_gap_eV": [4.052, 3.854, 3.665], "charge_+1": {"change_in_formation_energy_meV": [152, 0, -146], "the_same_at_the_conduction_band_meV": [351, 0, -334], "mean_distance_from_Sb_to_its_6_nearest_O_Å": [1.941, 1.948, 1.955]}}, "biaxial_strain_on_(0 0 1)": {"strain_%": [-2.0, -1.0, 0.0, 1.0, 2.0], "stress_GPa": [-8.97, -4.23, 0.0, 3.73, 6.98], "volume_change_per_unit_strain": 1.39, "band_gap_eV": [4.126, 3.977, 3.854, 3.756, 3.685], "rise_of_the_valence_top_beyond_its_mean_slope_meV": [-15, -4, 0, -4, -15], "charge_+1": {"change_in_formation_energy_meV": [210, 103, 0, -97, -186], "the_same_at_the_conduction_band_meV": [483, 226, 0, -194, -355], "mean_distance_from_Sb_to_its_6_nearest_O_Å": [1.936, 1.942, 1.948, 1.953, 1.959]}}, "uniaxial_stress_along_[1 0 0]": {"strain_%": [-1.0, 0.0, 1.0], "stress_GPa": [-2.19, 0.0, 2.19], "volume_change_per_unit_strain": 0.38, "band_gap_eV": [3.891, 3.854, 3.829], "rise_of_the_valence_top_beyond_its_mean_slope_meV": [-7, 0, -6], "charge_+1": {"change_in_formation_energy_meV": [20, 0, -34], "the_same_at_the_conduction_band_meV": [57, 0, -59], "mean_distance_from_Sb_to_its_6_nearest_O_Å": [1.947, 1.948, 1.95]}}}, "run_times": ["HSE06 relaxation and search for lower states of the perfect supercell, in the DFT code (144 atoms): 21 s on one H200.", "HSE06 relaxation and search for lower states, in the DFT code (144 atoms): 33 s on one H100.", "HSE06 relaxations and searches for lower states under strain of the perfect supercell, in the DFT code, 2 runs (144 atoms): 35 to 42 s each on one H200.", "HSE06 relaxations and searches for lower states under strain of the perfect supercell, in the DFT code (144 atoms): 75 s on one H100.", "HSE06 relaxations and searches for lower states under strain, in the DFT code (144 atoms): 172 s on one H100.", "DD-r²SCAN relaxation and search for lower states of the perfect supercell, in the DFT code (144 atoms): 28 s on one H200.", "DD-r²SCAN relaxation and search for lower states, in the DFT code (144 atoms): 32 s on one H100.", "r²SCAN relaxation and search for lower states of the perfect supercell, in the DFT code (144 atoms): 155 s on 8 vCPUs (Intel Xeon).", "r²SCAN relaxation and search for lower states, in the DFT code (144 atoms): 276 s on 8 vCPUs (Intel Xeon)."]}